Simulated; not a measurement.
{"material": "amorphous La₅₈Si₃₆Y₆ oxide", "family": "silicate, aluminate and oxynitride glasses", "design": {"Al": 0, "Mg": 0, "Sr": 0, "La": 58, "Y": 6, "Sc": 0, "Ta": 0, "Ti": 0, "nitrogen": 0}, "nominal_atomic_percent": {"La": 21.64, "Si": 13.43, "Y": 2.24, "O": 62.69}, "method": "One small cell of this glass, which a learned potential quenched from the melt. r²SCAN in the DFT code relaxed the atoms without spin, in a cell whose volume the potential had set, and HSE06 was run on the result. A gap lies between a cell's highest filled and lowest empty levels at Γ, so tail and defect states count. The formation energy is from the elements' crystals and O₂ and N₂ molecules, with no correction. The quench is many orders of magnitude faster than any real melt's, and the glass has no hydrogen or pores, so a deposited film may be denser or lighter. This composition may crystallise or unmix when it is really melted.", "check_against_measurements": "None of these values has been checked against measurements.", "atoms_in_the_cell": {"La": 18, "O": 52, "Si": 11, "Y": 2}, "shows_crystalline_order": false, "formation_energy_ev_per_atom": -3.455, "r2scan_gap_ev": 4.111, "hse06_gap_ev": 5.152, "relaxation": {"converged": true, "steps": 7, "energy_change_ev": -0.125, "largest_force_left_ev_per_angstrom": 0.036}, "structure_from_the_learned_potential": {"cubic_cell_side_angstrom": 10.781, "positions_angstrom": {"La": [[4.395, 3.936, 1.54], [0.264, 7.974, 6.585], [5.848, 3.833, 5.875], [9.2, 2.817, 9.552], [2.837, 6.019, 4.584], [1.074, 0.024, 8.844], [3.646, 10.201, 5.851], [4.209, 0.297, 2.217], [7.424, 7.51, 7.416], [5.113, 1.664, 8.974], [10.384, 0.892, 5.714], [0.529, 4.637, 1.569], [3.026, 7.631, 0.97], [6.636, 7.968, 0.47], [1.515, 3.576, 7.336], [8.062, 9.165, 3.932], [10.07, 0.63, 1.742], [7.942, 4.53, 2.294]], "O": [[5.969, 5.945, 6.708], [0.937, 8.765, 1.851], [6.86, 6.122, 9.439], [2.473, 10.103, 3.611], [6.788, 3.988, 0.281], [9.578, 2.948, 1.073], [1.419, 10.114, 6.609], [2.208, 8.815, 9.618], [0.58, 5.625, 5.843], [9.264, 6.026, 1.085], [5.168, 6.339, 1.489], [8.096, 8.804, 9.535], [7.051, 3.49, 8.496], [3.965, 10.373, 8.415], [3.974, 1.717, 0.28], [2.646, 2.102, 8.926], [7.363, 0.3, 8.328], [3.185, 2.421, 3.061], [2.202, 1.852, 5.553], [1.981, 5.843, 8.353], [5.324, 5.059, 3.713], [3.609, 4.517, 6.402], [5.79, 0.312, 4.022], [10.224, 3.282, 5.802], [1.39, 7.878, 4.412], [2.281, 3.643, 0.363], [5.619, 1.291, 6.689], [5.961, 2.05, 2.129], [4.832, 9.242, 1.076], [8.093, 0.355, 5.747], [4.462, 7.613, 3.791], [0.033, 4.47, 9.322], [9.397, 0.34, 10.086], [1.35, 1.104, 0.253], [9.746, 9.888, 7.808], [7.048, 7.052, 3.071], [10.497, 9.855, 3.926], [8.904, 7.89, 5.753], [8.172, 0.729, 3.024], [10.384, 7.118, 8.823], [0.573, 1.678, 3.443], [6.203, 9.444, 6.524], [1.381, 3.973, 4.147], [4.79, 4.338, 9.415], [7.157, 2.858, 4.253], [4.587, 7.784, 9.488], [8.64, 9.023, 1.6], [1.076, 6.438, 0.037], [10.716, 1.859, 8.01], [2.603, 5.692, 2.31], [3.402, 8.1, 7.214], [9.82, 4.925, 3.637]], "Si": [[5.499, 6.59, 3.114], [1.907, 2.37, 4.039], [1.133, 9.16, 3.448], [0.67, 5.976, 9.294], [6.795, 1.493, 3.426], [8.657, 10.216, 8.953], [3.573, 8.811, 8.707], [6.423, 4.574, 9.592], [6.824, 0.155, 6.697], [2.464, 2.168, 10.565], [10.707, 4.488, 4.882]], "Y": [[10.027, 7.85, 0.397], [4.156, 6.014, 8.03]]}}, "structure_relaxed_by_dft": {"cubic_cell_side_angstrom": 10.781, "positions_angstrom": {"La": [[4.379, 3.95, 1.535], [0.198, 7.984, 6.546], [5.843, 3.838, 5.864], [9.171, 2.827, 9.535], [2.856, 6.011, 4.596], [1.071, 0.026, 8.845], [3.583, 10.159, 5.842], [4.236, 0.31, 2.24], [7.401, 7.515, 7.427], [5.099, 1.664, 8.958], [10.372, 0.923, 5.695], [0.523, 4.647, 1.581], [3.021, 7.647, 1.002], [6.628, 7.965, 0.464], [1.487, 3.597, 7.36], [8.031, 9.171, 3.909], [10.114, 0.628, 1.73], [7.948, 4.447, 2.282]], "O": [[5.949, 5.948, 6.714], [0.916, 8.77, 1.859], [6.837, 6.097, 9.405], [2.462, 10.125, 3.575], [6.908, 3.939, 0.215], [9.597, 2.939, 1.062], [1.407, 10.127, 6.6], [2.211, 8.804, 9.63], [0.571, 5.649, 5.857], [9.238, 6.029, 1.093], [5.141, 6.316, 1.437], [8.1, 8.816, 9.548], [6.986, 3.485, 8.43], [3.922, 10.36, 8.393], [4.005, 1.712, 0.281], [2.643, 2.098, 8.951], [7.378, 0.306, 8.329], [3.239, 2.452, 3.137], [2.167, 1.838, 5.565], [1.988, 5.816, 8.409], [5.327, 5.084, 3.697], [3.619, 4.493, 6.454], [5.865, 0.289, 3.965], [10.226, 3.317, 5.823], [1.442, 7.898, 4.417], [2.275, 3.606, 0.395], [5.627, 1.281, 6.687], [6.011, 2.12, 2.142], [4.854, 9.241, 1.099], [8.093, 0.332, 5.757], [4.39, 7.604, 3.696], [10.777, 4.49, 9.336], [9.411, 0.336, 10.091], [1.396, 1.05, 0.279], [9.749, 9.87, 7.807], [6.992, 7.118, 3.0], [10.502, 9.846, 3.964], [8.854, 7.853, 5.728], [8.239, 0.788, 3.008], [10.395, 7.125, 8.826], [0.599, 1.712, 3.426], [6.187, 9.441, 6.516], [1.404, 3.996, 4.186], [4.793, 4.328, 9.501], [7.201, 2.847, 4.289], [4.611, 7.806, 9.461], [8.638, 9.05, 1.6], [1.059, 6.44, 0.065], [10.707, 1.865, 8.002], [2.608, 5.661, 2.312], [3.374, 8.079, 7.21], [9.828, 4.925, 3.631]], "Si": [[5.471, 6.6, 3.058], [1.922, 2.394, 4.058], [1.129, 9.167, 3.453], [0.663, 5.984, 9.317], [6.844, 1.513, 3.416], [8.671, 10.212, 8.957], [3.553, 8.793, 8.702], [6.428, 4.55, 9.579], [6.82, 0.139, 6.695], [2.482, 2.137, 10.59], [10.715, 4.51, 4.886]], "Y": [[10.005, 7.848, 0.408], [4.179, 5.992, 8.056]]}}, "run_times": ["a learned potential's quench at 7 K/ps in LAMMPS, 4 melts to a run, 4 runs (402 atoms): 3,413 to 3,513 s each on 4 vCPUs (AMD EPYC).", "a learned potential's quench of 6 small cells in LAMMPS (83 atoms): 247 s on 4 vCPUs (AMD EPYC).", "r²SCAN relaxation, 6 runs (78 to 83 atoms): 33 to 85 s each on 16 vCPUs (AMD EPYC, Intel Xeon).", "r²SCAN single point, 6 runs (78 to 83 atoms): 7 to 16 s each on 16 vCPUs (AMD EPYC, Intel Xeon).", "HSE06 single point, 6 runs (78 to 83 atoms): 19 to 49 s each on 16 vCPUs (AMD EPYC, Intel Xeon)."]}